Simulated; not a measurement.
{"material": "amorphous Si₅₂Al₄₈ oxynitride with 16% N", "family": "silicate, aluminate and oxynitride glasses", "design": {"Al": 48, "Mg": 0, "Sr": 0, "La": 0, "Y": 0, "Sc": 0, "Ta": 0, "Ti": 0, "nitrogen": 16}, "nominal_atomic_percent": {"Si": 19.77, "Al": 18.25, "O": 52.06, "N": 9.91}, "method": "One small cell of this glass, which a learned potential quenched from the melt. r²SCAN in the DFT code relaxed the atoms without spin, in a cell whose volume the potential had set, and HSE06 was run on the result. A gap lies between a cell's highest filled and lowest empty levels at Γ, so tail and defect states count. The formation energy is from the elements' crystals and O₂ and N₂ molecules, with no correction. The quench is many orders of magnitude faster than any real melt's, and the glass has no hydrogen or pores, so a deposited film may be denser or lighter. This composition may crystallise, unmix or lose nitrogen when it is really melted.", "check_against_measurements": "None of these values has been checked against measurements.", "atoms_in_the_cell": {"Al": 14, "N": 8, "O": 41, "Si": 16}, "shows_crystalline_order": false, "formation_energy_ev_per_atom": -2.645, "r2scan_gap_ev": 3.615, "hse06_gap_ev": 4.57, "relaxation": {"converged": true, "steps": 5, "energy_change_ev": -0.092, "largest_force_left_ev_per_angstrom": 0.051}, "structure_from_the_learned_potential": {"cubic_cell_side_angstrom": 10.021, "positions_angstrom": {"Al": [[9.278, 0.124, 1.446], [8.346, 8.205, 3.62], [1.975, 7.487, 0.439], [2.483, 8.86, 5.91], [3.084, 0.843, 3.743], [2.624, 2.729, 8.022], [8.481, 6.187, 6.325], [3.434, 3.859, 2.676], [5.695, 2.259, 6.615], [1.215, 1.857, 1.681], [0.458, 4.595, 1.549], [0.2, 3.224, 6.33], [7.47, 0.393, 8.747], [6.225, 7.178, 9.542]], "N": [[9.111, 4.554, 5.79], [3.821, 9.319, 7.082], [4.408, 5.083, 6.049], [3.059, 1.237, 9.074], [0.116, 0.968, 2.799], [2.883, 8.98, 9.934], [6.726, 8.969, 3.041], [4.818, 6.987, 3.697]], "O": [[5.982, 8.578, 5.694], [5.055, 3.282, 2.663], [3.063, 4.921, 4.081], [9.188, 8.328, 1.921], [3.103, 2.56, 4.177], [5.185, 5.763, 8.84], [6.96, 1.61, 2.51], [2.787, 0.984, 1.928], [6.071, 2.23, 4.933], [2.69, 7.25, 5.382], [2.618, 6.34, 9.337], [6.199, 0.726, 7.4], [5.33, 7.38, 0.994], [0.64, 2.685, 8.094], [8.16, 1.999, 8.877], [1.4, 9.146, 7.468], [9.603, 7.203, 7.152], [3.995, 5.233, 1.337], [7.642, 0.019, 0.625], [3.916, 2.486, 6.625], [2.749, 7.355, 2.009], [5.095, 0.359, 1.038], [0.223, 8.164, 9.592], [1.929, 3.715, 6.367], [1.799, 0.039, 4.739], [1.881, 3.512, 1.808], [6.187, 8.615, 8.494], [4.282, 9.692, 4.054], [9.962, 1.737, 5.474], [0.457, 6.261, 0.959], [0.249, 1.15, 0.27], [7.887, 6.839, 10.021], [3.36, 3.86, 9.105], [6.88, 6.168, 7.028], [9.808, 4.772, 3.086], [7.38, 4.08, 3.576], [8.305, 6.569, 4.42], [9.309, 9.218, 4.642], [9.68, 3.619, 0.374], [6.188, 3.635, 7.52], [8.772, 9.57, 8.012]], "Si": [[0.154, 0.545, 4.432], [3.746, 5.276, 9.646], [5.497, 9.228, 7.118], [3.791, 6.208, 4.867], [6.489, 0.186, 1.868], [5.684, 5.119, 7.243], [9.266, 7.292, 0.621], [4.26, 6.829, 2.042], [6.353, 2.813, 3.465], [3.321, 3.659, 5.506], [5.46, 8.58, 4.115], [9.615, 2.412, 9.349], [8.673, 4.87, 4.186], [2.815, 9.691, 8.402], [3.536, 0.403, 0.518], [9.931, 8.519, 7.96]]}}, "structure_relaxed_by_dft": {"cubic_cell_side_angstrom": 10.021, "positions_angstrom": {"Al": [[9.267, 0.138, 1.44], [8.342, 8.194, 3.624], [2.011, 7.478, 0.436], [2.492, 8.847, 5.902], [3.089, 0.842, 3.749], [2.655, 2.748, 8.01], [8.49, 6.176, 6.329], [3.436, 3.85, 2.673], [5.71, 2.268, 6.6], [1.183, 1.877, 1.689], [0.44, 4.601, 1.56], [0.202, 3.225, 6.332], [7.462, 0.386, 8.729], [6.231, 7.173, 9.526]], "N": [[9.088, 4.538, 5.797], [3.812, 9.311, 7.097], [4.436, 5.063, 6.033], [3.041, 1.243, 9.055], [0.08, 0.988, 2.81], [2.875, 8.988, 9.945], [6.727, 8.978, 3.049], [4.826, 6.975, 3.693]], "O": [[5.964, 8.574, 5.692], [5.05, 3.271, 2.652], [3.049, 4.908, 4.092], [9.192, 8.335, 1.919], [3.105, 2.56, 4.175], [5.204, 5.765, 8.833], [6.966, 1.606, 2.516], [2.762, 0.999, 1.931], [6.075, 2.23, 4.923], [2.714, 7.235, 5.407], [2.64, 6.328, 9.338], [6.191, 0.725, 7.395], [5.322, 7.398, 0.967], [0.625, 2.698, 8.101], [8.151, 1.994, 8.879], [1.394, 9.155, 7.477], [9.614, 7.202, 7.153], [4.014, 5.241, 1.339], [7.624, 0.025, 0.626], [3.925, 2.475, 6.617], [2.759, 7.36, 2.024], [5.071, 0.362, 1.053], [0.237, 8.177, 9.594], [1.937, 3.715, 6.377], [1.797, 0.027, 4.731], [1.876, 3.524, 1.809], [6.182, 8.621, 8.486], [4.291, 9.693, 4.037], [9.968, 1.724, 5.49], [0.456, 6.262, 0.954], [0.245, 1.142, 0.265], [7.9, 6.861, 10.011], [3.404, 3.866, 9.091], [6.877, 6.18, 7.023], [9.806, 4.784, 3.103], [7.373, 4.083, 3.573], [8.281, 6.563, 4.43], [9.295, 9.212, 4.657], [9.673, 3.586, 0.412], [6.209, 3.636, 7.514], [8.779, 9.576, 8.0]], "Si": [[0.147, 0.536, 4.441], [3.773, 5.274, 9.651], [5.487, 9.235, 7.113], [3.799, 6.189, 4.863], [6.476, 0.2, 1.873], [5.693, 5.11, 7.243], [9.277, 7.302, 0.612], [4.275, 6.829, 2.037], [6.36, 2.818, 3.454], [3.331, 3.656, 5.505], [5.455, 8.57, 4.108], [9.606, 2.404, 9.346], [8.66, 4.859, 4.194], [2.801, 9.687, 8.41], [3.511, 0.428, 0.521], [9.931, 8.518, 7.963]]}}, "run_times": ["a learned potential's quench at 7 K/ps in LAMMPS, 4 melts to a run, 4 runs (397 to 402 atoms): 4,884 to 5,503 s each on 4 vCPUs (AMD EPYC).", "a learned potential's quench of 6 small cells in LAMMPS (79 atoms): 287 s on 4 vCPUs (AMD EPYC).", "r²SCAN relaxation, 6 runs (79 to 84 atoms): 25 to 108 s each on 16 vCPUs (AMD EPYC).", "r²SCAN single point, 6 runs (79 to 84 atoms): 5 to 9 s each on 16 vCPUs (AMD EPYC).", "HSE06 single point, 6 runs (79 to 84 atoms): 12 to 23 s each on 16 vCPUs (AMD EPYC)."]}